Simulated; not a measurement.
{"material": "F-43m AlSb(110) on Pca2₁ ZrO₂(110)", "family": "junctions of semiconductors and insulators", "design": {"substrate": "ZrO2 Pca2_1", "film": "AlSb", "fit": 1}, "method": "One abrupt interface between two stoichiometric slabs in vacuum, at 0 K, with the film strained to the substrate. Indices are on the axes of each space group's standard setting. Each crystal was relaxed beforehand in r²SCAN+rVV10 in VASP. The learned potential PET-MAD ranked its faces and endings, and with D3 chose the arrangement, and but for magnetic metals and some other magnets set the film's thinning and inner displacements and each slab's far face, which DFT holds as they are. r²SCAN+rVV10 in our DFT code (PAW, 480 eV, dipole correction) relaxed up to 6 Å on each side of the interface, and the same atoms of each slab alone, for up to three pairs of endings. The values are those of the pair with the highest work of separation less the cost of its two cuts, which is the potential's less what the bare slabs gain in DFT. Band edges are those of the unstrained bulk crystals in HSE06, plus any spin–orbit shift from r²SCAN in VASP, lined up by the atoms' potentials in each slab's middle, and followed to the interface along any field there.", "check_against_measurements": {"summary": "The valence offsets were compared with published measurements on 103 pairs, whatever face was measured, and the conduction offsets on 40, many of them derived from measured gaps. They were 0.91 and 0.93 eV off (root mean square). Half of the valence offsets were within 0.38 eV, but 19 missed by over 1 eV, and the worst by 3.9 eV. Sorted afterwards, those with a face that is said to be made neutral by a partly filled plane, or with a warning of a field, did no better than predicting no change, and those with a gap of over 6 eV were about 1.2 eV off. The work and the dipole are unchecked. About a fifth of the library was added after this comparison: most of its magnets, ordered alloys and semimetals, every crystal of over 24 atoms, and those with Pr, Nd or a noble gas.", "properties": {"valence offset": {"bar": "missed, with a mean error in a change of 0.92 eV, against a bar of 0.35 and 1.76 for predicting no change", "least_change_taken_as_resolved": "0.95 eV"}, "conduction offset": {"bar": "missed, with a mean error in a change of 0.70 eV, against a bar of 0.35 and 1.42 for predicting no change", "least_change_taken_as_resolved": "0.95 eV"}}}, "known_limit": "Our DFT code often warns that a k-mesh, which is shifted off Γ, lacks the crystal's symmetry. For 107 bulk crystals with that warning, the HSE06 gaps were within 0.1 eV of VASP's. Its effect on the slabs is untested.", "warnings": ["Nothing tests how far the two crystals would react in time, or whether this interface could be grown. Other faces, endings or oxygen contents can give very different values."], "caution": "Some of these results are doubtful; see the notes after them.", "substrate": {"formula": "ZrO2", "space_group": "Pca2_1", "lattice_lengths_A": [5.272, 5.064, 5.085], "face": "(110)", "cells_in_the_ending": 1, "outer_planes_before_relaxing": "O, Zr₂O at 0.6 Å, O₂ at 0.9 Å, ZrO₃ at 2.4 Å", "on_the_relaxed_bare_face": "each element's outermost atom lies at a depth of 0.0 Å for O and 0.8 Å for Zr", "hse06_gap_eV": 5.5, "r2scan_rvv10_gap_without_spin_orbit_coupling_eV": 4.39, "spin_orbit_coupling_included": true, "bare_ionisation_energy_eV": 7.05, "bare_electron_affinity_eV": 1.55}, "film": {"formula": "AlSb", "space_group": "F-43m", "lattice_lengths_A": [6.165, 6.165, 6.165], "face": "(110)", "cells_in_the_ending": 1, "outer_planes_before_relaxing": "AlSb, AlSb at 2.2 Å", "on_the_relaxed_bare_face": "each element's outermost atom lies at a depth of 0.0 Å for Sb and 0.8 Å for Al", "note": "The lattice lengths are the unstrained crystal's, and the bare levels the strained film's.", "hse06_gap_eV": 1.55, "r2scan_rvv10_gap_without_spin_orbit_coupling_eV": 1.45, "spin_orbit_coupling_included": true, "bare_ionisation_energy_eV": 4.89, "bare_electron_affinity_eV": 3.33}, "fit": "3 cells of AlSb(110) on 2 of ZrO₂(110), with [1-1-2] along [1-10], in 74.3 Å² and 186 atoms; the film is strained by −3.2% and −4.8% in the plane and +2.9% along its normal", "values": {"valence_offset_eV": 4.15, "conduction_offset_eV": 0.2, "work_of_separation_J_per_m2": 1.24, "shortest_distance_across_A": 1.73, "interface_dipole_eV": 1.98, "alignment": "staggered (type II), with the lower conduction edge in ZrO₂ and the higher valence edge in AlSb"}, "standard_errors": {}, "definitions": {"valence_offset_eV": "The film's valence edge less the substrate's.", "conduction_offset_eV": "The film's conduction edge less the substrate's.", "work_of_separation_J_per_m2": "The energy to part the interface into two relaxed slabs, with the film still strained.", "shortest_distance_across_A": "The shortest distance between an atom of the substrate and one of the film.", "interface_dipole_eV": "How far joining raises the film's levels against the substrate's, from where a common vacuum level puts them."}, "search": ["the learned potential PET-MAD, with D3's dispersion, relaxed 64 placings of 2 pairs of endings, and has a work of separation of 1.34 J/m² for this one", "ZrO₂ ends, before relaxing and in one cell of its face, in O, Zr₂O at 0.6 Å, O₂ at 0.9 Å, ZrO₃ at 2.4 Å", "AlSb ends, before relaxing and in one cell of its face, in AlSb, AlSb at 2.2 Å"], "other_endings": ["in the same DFT with ZrO₂ ending in ZrO₃, Zr at 0.4 Å, O at 0.9 Å, O at 1.3 Å, which ranks 0.04 J/m² behind: valence offset +3.96 eV, conduction offset +0.02 eV, dipole +1.90 eV and work of separation 1.05 J/m², with a bare ionisation energy of 6.95 eV for ZrO₂ and Al–O nearest across (its joined cell's furthest atom, of Al, moved 1.44 Å; less sure, for a rearranged joined cell)"], "bonding": "shortest distance across 1.73 Å (Al–O, the film's atom first); contacts within 1.17 times their covalent radii and 0.7 Å of both atoms' shortest: Al–O 2.7 per nm² at 1.73–1.75 Å, Sb–Zr 2.7 per nm² at 2.95–3.11 Å", "structure": {"cell_A": [[0.0, 7.31, 0.0], [-10.171, 0.0, 0.0], [0.0, 0.0, 56.0]], "symbols": "O Zr Zr O O O O O O Zr Zr O O Zr Zr O O O O O O Zr Zr O O Zr Zr O O O O O O Zr Zr O O Zr Zr O O O O O O Zr Zr O O Zr Zr O O O O O O Zr Zr O O Zr Zr O O O O O O Zr Zr O O Zr Zr O O O O O O Zr Zr O O Zr Zr O O O O O O Zr Zr O O Zr Zr O O O O O O Zr Zr O O Zr Zr O O O O O O Zr Zr O Al Sb Al Sb Al Sb Al Sb Al Sb Al Sb Al Sb Al Sb Al Sb Al Sb Al Sb Al Sb Al Sb Al Sb Al Sb Al Sb Al Sb Al Sb Al Sb Al Sb Al Sb Al Sb Al Sb Al Sb Al Sb Al Sb Al Sb Al Sb Al Sb Al Sb Al Sb Al Sb Al Sb", "substrate_atoms": 120, "positions_from_the_learned_potential_A": [[-2.26, 5.51, 6.61], [-2.73, 3.63, 7.38], [-2.46, 7.28, 7.55], [-3.71, 1.67, 7.5], [-4.51, 4.38, 7.65], [-1.23, 1.58, 7.48], [-3.84, 6.84, 9.0], [-1.92, 4.06, 9.09], [-1.27, 6.77, 9.18], [-5.07, 1.34, 9.12], [-5.08, 5.06, 9.44], [-4.42, 3.09, 9.96], [-1.87, 1.62, 10.33], [-2.57, 6.98, 10.92], [-2.55, 3.38, 11.05], [-3.81, 5.25, 11.15], [-4.38, 0.7, 11.22], [-1.27, 5.1, 11.27], [-3.81, 3.08, 12.69], [-1.83, 0.18, 12.72], [-1.27, 2.94, 12.81], [-5.08, 4.8, 12.94], [-5.08, 1.26, 13.07], [-4.38, 6.6, 13.58], [-1.83, 5.1, 14.03], [-2.53, 3.13, 14.54], [-2.53, 6.9, 14.67], [-3.81, 1.45, 14.79], [-4.38, 4.2, 14.89], [-1.27, 1.31, 14.92], [-3.81, 6.58, 16.34], [-1.83, 3.69, 16.37], [-1.27, 6.45, 16.47], [-5.08, 0.99, 16.59], [-5.08, 4.77, 16.72], [-4.38, 2.8, 17.23], [-1.83, 1.3, 17.68], [-2.53, 6.64, 18.19], [-2.53, 3.1, 18.32], [-3.81, 4.95, 18.45], [-4.38, 0.4, 18.54], [-1.27, 4.82, 18.57], [-3.81, 2.81, 20.01], [-1.8, 7.1, 20.0], [-1.26, 2.73, 20.16], [-5.04, 4.5, 20.21], [-5.14, 0.94, 20.32], [-4.35, 6.35, 20.76], [-1.49, 4.84, 21.69], [-2.48, 2.83, 21.89], [-2.69, 6.59, 21.99], [-3.98, 1.32, 22.15], [-4.01, 4.19, 22.21], [-1.45, 0.95, 22.04], [-4.1, 6.52, 23.5], [-1.21, 2.94, 23.54], [-1.53, 6.44, 23.77], [-5.34, 0.76, 23.8], [-5.26, 4.73, 23.76], [-4.16, 4.27, 25.29], [-7.35, 5.51, 6.61], [-7.82, 3.63, 7.38], [-7.55, 7.28, 7.55], [-8.8, 1.67, 7.5], [-9.6, 4.38, 7.65], [-6.32, 1.58, 7.48], [-8.93, 6.84, 9.0], [-7.01, 4.06, 9.09], [-6.35, 6.77, 9.18], [-10.15, 1.34, 9.12], [-10.16, 5.06, 9.44], [-9.51, 3.09, 9.96], [-6.96, 1.62, 10.33], [-7.65, 6.98, 10.92], [-7.64, 3.38, 11.05], [-8.9, 5.25, 11.15], [-9.47, 0.7, 11.22], [-6.36, 5.1, 11.27], [-8.9, 3.08, 12.69], [-6.92, 0.18, 12.72], [-6.36, 2.94, 12.81], [-10.16, 4.8, 12.94], [-10.16, 1.26, 13.07], [-9.46, 6.6, 13.58], [-6.92, 5.1, 14.03], [-7.62, 3.13, 14.54], [-7.62, 6.9, 14.67], [-8.9, 1.45, 14.79], [-9.46, 4.2, 14.89], [-6.36, 1.31, 14.92], [-8.9, 6.58, 16.34], [-6.92, 3.69, 16.37], [-6.36, 6.45, 16.47], [-10.16, 0.99, 16.59], [-10.16, 4.77, 16.72], [-9.46, 2.8, 17.23], [-6.92, 1.3, 17.68], [-7.62, 6.64, 18.19], [-7.62, 3.1, 18.32], [-8.9, 4.95, 18.45], [-9.46, 0.4, 18.54], [-6.36, 4.82, 18.57], [-8.89, 2.82, 20.03], [-6.93, 7.12, 20.02], [-6.36, 2.71, 20.18], [-10.11, 4.51, 20.19], [-0.02, 0.96, 20.33], [-9.43, 6.34, 20.84], [-6.6, 4.83, 21.7], [-7.54, 2.81, 21.92], [-7.77, 6.5, 22.1], [-9.02, 1.3, 22.17], [-9.07, 4.15, 22.29], [-6.51, 0.84, 22.12], [-9.16, 6.44, 23.64], [-6.2, 2.86, 23.51], [-6.53, 6.41, 23.98], [-0.25, 0.78, 23.75], [-0.34, 4.82, 23.61], [-0.07, 1.27, 25.58], [-2.83, 5.27, 48.51], [-3.78, 0.22, 49.39], [-3.15, 1.16, 46.96], [-0.54, 1.23, 46.77], [-3.12, 4.86, 44.56], [-3.91, 0.04, 44.64], [-3.13, 1.18, 42.36], [-0.54, 1.23, 42.36], [-3.13, 4.83, 40.12], [-3.93, 0.01, 40.12], [-3.13, 1.18, 37.88], [-0.54, 1.23, 37.88], [-3.13, 4.83, 35.63], [-3.93, 0.01, 35.63], [-3.13, 1.18, 33.39], [-0.54, 1.23, 33.39], [-3.11, 4.9, 31.18], [-3.94, 0.08, 31.12], [-3.15, 1.31, 28.86], [-0.55, 1.15, 29.06], [-3.23, 4.94, 26.6], [-3.69, 0.29, 26.48], [-6.22, 0.4, 48.51], [-7.17, 2.65, 49.39], [-6.54, 3.6, 46.96], [-3.93, 3.67, 46.77], [-6.51, 7.3, 44.56], [-7.3, 2.48, 44.64], [-6.52, 3.62, 42.36], [-3.93, 3.67, 42.36], [-6.52, 7.27, 40.12], [-7.32, 2.45, 40.12], [-6.52, 3.62, 37.88], [-3.93, 3.67, 37.88], [-6.52, 7.27, 35.63], [-7.32, 2.45, 35.63], [-6.52, 3.62, 33.39], [-3.93, 3.67, 33.39], [-6.55, 7.27, 31.15], [-7.29, 2.47, 31.14], [-6.49, 3.59, 28.85], [-3.9, 3.81, 28.94], [-6.17, 0.47, 27.26], [-7.22, 2.71, 26.49], [-9.61, 2.84, 48.51], [-0.39, 5.09, 49.39], [-9.94, 6.04, 46.96], [-7.32, 6.11, 46.77], [-9.9, 2.42, 44.56], [-0.52, 4.92, 44.64], [-9.91, 6.05, 42.36], [-7.32, 6.1, 42.36], [-9.91, 2.4, 40.12], [-0.54, 4.89, 40.12], [-9.91, 6.05, 37.88], [-7.32, 6.1, 37.88], [-9.91, 2.4, 35.63], [-0.54, 4.89, 35.63], [-9.91, 6.05, 33.39], [-7.32, 6.1, 33.39], [-9.89, 2.4, 31.19], [-0.5, 4.89, 31.13], [-9.98, 5.98, 28.77], [-7.35, 6.09, 28.91], [-9.79, 2.29, 26.89], [-0.58, 4.72, 26.6]], "relaxed_positions_A": [[-2.26, 5.51, 6.61], [-2.73, 3.63, 7.38], [-2.46, 7.28, 7.55], [-3.71, 1.67, 7.5], [-4.51, 4.38, 7.65], [-1.23, 1.58, 7.48], [-3.84, 6.84, 9.0], [-1.92, 4.06, 9.09], [-1.27, 6.77, 9.18], [-5.07, 1.34, 9.12], [-5.08, 5.06, 9.44], [-4.42, 3.09, 9.96], [-1.87, 1.62, 10.33], [-2.57, 6.98, 10.92], [-2.55, 3.38, 11.05], [-3.81, 5.25, 11.15], [-4.38, 0.7, 11.22], [-1.27, 5.1, 11.27], [-3.81, 3.08, 12.69], [-1.83, 0.18, 12.72], [-1.27, 2.94, 12.81], [-5.08, 4.8, 12.94], [-5.08, 1.26, 13.07], [-4.38, 6.6, 13.58], [-1.83, 5.1, 14.03], [-2.53, 3.13, 14.54], [-2.53, 6.9, 14.67], [-3.81, 1.45, 14.79], [-4.38, 4.2, 14.89], [-1.27, 1.31, 14.92], [-3.81, 6.58, 16.34], [-1.83, 3.69, 16.37], [-1.27, 6.45, 16.47], [-5.08, 0.99, 16.59], [-5.08, 4.77, 16.72], [-4.38, 2.8, 17.23], [-1.83, 1.3, 17.68], [-2.53, 6.64, 18.19], [-2.53, 3.1, 18.32], [-3.81, 4.95, 18.45], [-4.38, 0.4, 18.54], [-1.27, 4.82, 18.57], [-3.8, 2.8, 19.99], [-1.8, 7.1, 19.98], [-1.26, 2.72, 20.15], [-5.04, 4.5, 20.25], [-5.15, 0.94, 20.34], [-4.35, 6.35, 20.75], [-1.51, 4.84, 21.67], [-2.48, 2.83, 21.89], [-2.7, 6.59, 22.0], [-3.97, 1.31, 22.14], [-4.03, 4.17, 22.2], [-1.44, 0.93, 22.04], [-4.13, 6.5, 23.47], [-1.24, 2.94, 23.53], [-1.55, 6.43, 23.78], [-5.34, 0.75, 23.82], [-5.27, 4.72, 23.79], [-4.14, 4.27, 25.26], [-7.35, 5.51, 6.61], [-7.82, 3.63, 7.38], [-7.55, 7.28, 7.55], [-8.8, 1.67, 7.5], [-9.6, 4.38, 7.65], [-6.32, 1.58, 7.48], [-8.93, 6.84, 9.0], [-7.01, 4.06, 9.09], [-6.35, 6.77, 9.18], [-10.15, 1.34, 9.12], [-10.16, 5.06, 9.44], [-9.51, 3.09, 9.96], [-6.96, 1.62, 10.33], [-7.65, 6.98, 10.92], [-7.64, 3.38, 11.05], [-8.9, 5.25, 11.15], [-9.47, 0.7, 11.22], [-6.36, 5.1, 11.27], [-8.9, 3.08, 12.69], [-6.92, 0.18, 12.72], [-6.36, 2.94, 12.81], [-10.16, 4.8, 12.94], [-10.16, 1.26, 13.07], [-9.46, 6.6, 13.58], [-6.92, 5.1, 14.03], [-7.62, 3.13, 14.54], [-7.62, 6.9, 14.67], [-8.9, 1.45, 14.79], [-9.46, 4.2, 14.89], [-6.36, 1.31, 14.92], [-8.9, 6.58, 16.34], [-6.92, 3.69, 16.37], [-6.36, 6.45, 16.47], [-10.16, 0.99, 16.59], [-10.16, 4.77, 16.72], [-9.46, 2.8, 17.23], [-6.92, 1.3, 17.68], [-7.62, 6.64, 18.19], [-7.62, 3.1, 18.32], [-8.9, 4.95, 18.45], [-9.46, 0.4, 18.54], [-6.36, 4.82, 18.57], [-8.88, 2.81, 20.02], [-6.93, 7.12, 20.0], [-6.36, 2.7, 20.17], [-10.12, 4.5, 20.22], [-0.02, 0.95, 20.36], [-9.44, 6.33, 20.83], [-6.61, 4.84, 21.68], [-7.54, 2.81, 21.92], [-7.79, 6.51, 22.13], [-9.02, 1.28, 22.18], [-9.09, 4.14, 22.28], [-6.5, 0.83, 22.12], [-9.18, 6.43, 23.64], [-6.2, 2.86, 23.47], [-6.55, 6.4, 23.99], [-0.27, 0.78, 23.79], [-0.35, 4.82, 23.66], [-0.07, 1.28, 25.59], [-2.87, 5.3, 48.52], [-3.83, 0.24, 49.4], [-3.2, 1.18, 46.98], [-0.58, 1.25, 46.79], [-3.16, 4.88, 44.57], [-3.95, 0.07, 44.65], [-3.18, 1.2, 42.38], [-0.58, 1.25, 42.38], [-3.18, 4.86, 40.13], [-3.97, 0.03, 40.14], [-3.18, 1.2, 37.89], [-0.58, 1.25, 37.89], [-3.18, 4.86, 35.65], [-3.97, 0.03, 35.65], [-3.18, 1.2, 33.41], [-0.58, 1.25, 33.41], [-3.15, 4.9, 31.19], [-3.98, 0.08, 31.13], [-3.21, 1.31, 28.89], [-0.6, 1.17, 29.05], [-3.24, 4.95, 26.61], [-3.75, 0.29, 26.46], [-6.26, 0.42, 48.52], [-7.22, 2.68, 49.4], [-6.59, 3.62, 46.98], [-3.97, 3.69, 46.79], [-6.55, 7.32, 44.57], [-7.34, 2.5, 44.65], [-6.57, 3.64, 42.38], [-3.97, 3.69, 42.38], [-6.57, 7.29, 40.13], [-7.36, 2.47, 40.14], [-6.57, 3.64, 37.89], [-3.97, 3.69, 37.89], [-6.57, 7.29, 35.65], [-7.36, 2.47, 35.65], [-6.57, 3.64, 33.41], [-3.97, 3.69, 33.41], [-6.58, 7.29, 31.18], [-7.35, 2.48, 31.15], [-6.51, 3.61, 28.9], [-3.92, 3.82, 28.93], [-6.25, 0.44, 27.22], [-7.24, 2.72, 26.5], [-9.65, 2.86, 48.52], [-0.43, 5.11, 49.4], [-9.98, 6.06, 46.98], [-7.36, 6.13, 46.79], [-9.94, 2.44, 44.57], [-0.56, 4.94, 44.65], [-9.96, 6.07, 42.38], [-7.36, 6.12, 42.38], [-9.96, 2.42, 40.13], [-0.58, 4.91, 40.14], [-9.96, 6.07, 37.89], [-7.36, 6.12, 37.89], [-9.96, 2.42, 35.65], [-0.58, 4.91, 35.65], [-9.96, 6.07, 33.41], [-7.36, 6.12, 33.41], [-9.95, 2.41, 31.21], [-0.54, 4.9, 31.14], [-10.0, 6.01, 28.82], [-7.38, 6.11, 28.93], [-9.81, 2.31, 26.92], [-0.59, 4.75, 26.6]], "largest_force_eV_per_A": 0.039}, "notes_on_the_results": {"warnings": ["The joined cell has rearranged, moving an atom of O in ZrO₂ by 1.9 Å, and another search could end elsewhere.", "The crystals have begun to react or mix, and the values include that. These atoms have lost at least half of their shortest bonds to their own crystal, and are bonded to the other: 2 O of ZrO₂ (from Zr to Al)."]}, "run_times": ["structure search with the learned potential PET-MAD and D3 (186 atoms): 542 s on 16 vCPUs (AMD EPYC).", "r²SCAN+rVV10 potentials and edges of a bulk crystal in our DFT code, 2 runs (2 to 12 atoms): 8 s each on 16 vCPUs (AMD EPYC, Intel Xeon).", "HSE06 band edges of a bulk crystal in our DFT code, 2 runs (2 to 12 atoms): 8 to 15 s each on 16 vCPUs (AMD EPYC).", "r²SCAN+rVV10 relaxation of a slab in our DFT code, 5 runs (66 to 186 atoms): 49 to 1,052 s each on 16 vCPUs (AMD EPYC, Intel Xeon).", "r²SCAN+rVV10 single point of a slab in our DFT code, 5 runs (66 to 186 atoms): 48 to 235 s each on 16 vCPUs (AMD EPYC, Intel Xeon)."]}